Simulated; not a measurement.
{"property": "local vibrational modes of a defect", "host": "orthorhombic Si₂N₂O", "formula": "Si2N2O", "defect": "F on a site of O paired with N on a site of O", "symbol": "F_O–N_O", "charge": "0", "space_group_of_the_host": "Cmc2_1", "series": ["Local modes of N on a site of O paired with another defect, in orthorhombic Si₂N₂O", "Local modes of F_O–N_O in orthorhombic Si₂N₂O, by charge", "Local modes of F_O–N_O(0) across hosts"], "method": "Every value is calculated by DFT, and not measured, in the plane-wave PAW program VASP 6.6.1, and is in the meta-GGA r²SCAN unless it's under another method's name. The cell has 80 sites, on the lattice of r²SCAN in our DFT code, with one mean-value k-point, a cutoff of 500 eV and the PAW files F_GW_new, N_GW_new, O_GW_new and Si. Each run began with a rough one in PBEsol. The form and spin that it starts from were the lowest at this charge in HSE06, in a search of many sites, shapes and spins in our DFT code, on an earlier build, in which this charge is stable for some Fermi levels. That leaves out states whose carrier spreads into the host's bands. Such a search misses a lower form in about 4% of cases. r²SCAN relaxed that start, and moved each light atom (N#1 and F#2) by ±0.02 Å along three axes. The other force constants began as the perfect supercell's in r²SCAN, with guessed springs for new bonds. Those that a local mode needs were then calculated, by further moves along it, until at least 95% of it lay along calculated moves. That analysis is by our own code. To compare methods, the screened hybrid HSE06 and the GGAs PBEsol and RPBE were each set to relax the defect in that cell, and to move it there along the highest of those modes, up to three (only the highest of a degenerate set), allowing for a small change in their shape. All keep that one lattice. Each method's own would change its values. There is no dispersion term, spin–orbit coupling, temperature or zero-point expansion of the lattice.", "lab_check": "For modes of heavier atoms, r²SCAN passed a check against 45 measured lines in semiconductors, with none in an oxide. It found no mode for one. Its harmonic values of the rest were 2.0% off on average and 9% at worst, and its changes between defects in one host were 8% off, with the right sign in 269 of the 270 that were over 3%. HSE06 was about 2% off, and PBEsol and RPBE 3 to 4% too low. Over both H and heavier atoms, 45 isotope shifts were 4.6% off. Most of the measured lines were read in abstracts, reviews and tables, and no mode in a gap of the host's bands was among them.", "known_error": "In 95 defects in oxides, nitrides and other crystals with wide gaps, a cell of about twice this size changed local modes by 0.5% on average and 2.6% at most, but for one that relaxed otherwise. A 2×2×2 k-mesh changed those of about 120 defects by 0.2% on average and 3% at most. Harder PAW files at 950 eV changed 115 defects' modes by 0.5% on average and 7% at most. Moving every atom changed three defects' by at most 0.2%. A mode near a band's edge can count as local in one cell and not in another, and one can be missed if it's weakly localised, above all in a gap, or if it lies mostly on a displaced neighbour. Under 1,000 cm⁻¹ HSE06's values, which come from its forces, are now and then rough. ", "definitions": "A local mode here lies outside the perfect crystal's phonon bands (over 1% above their top, or in a gap and 2.5% clear of them), and has at least 30% of its kinetic energy on the light atoms and their neighbours. The defect's other atoms may have modes of their own, which are given apart, and only where they were calculated and lie over 2% above the bands. The point group is that of the atoms within about 3 Å of the defect, to 0.05 Å. Modes that it makes degenerate are given as one, at their mean, since the cell's shape and its k-points can split them, and can lower the point group too. Wavenumbers are harmonic unless they're called anharmonic, and are for each element's commonest isotope. Whether a mode shows in infrared absorption or Raman scattering isn't calculated. A light atom's force constants and own wavenumbers are with every other atom held, along its three principal axes, and aren't lines of a spectrum. Its quartiles are those of the wavenumbers among which its kinetic energy along that axis is shared once all atoms move. Inside the host's bands these are rough, since they rest mostly on the perfect crystal's force constants, and are no sharp lines. A small v is a vacancy.", "structure_in_r²SCAN": {"shape": "One N lies on a 2-fold site of O, with 2 Si at 1.62 Å. One F lies on a 2-fold site of O, with 2 Si at 1.78 Å. Those two atoms are 3.28 Å apart.", "point_group": "Cs", "atoms_Å": {"N#1": "0.000 0.000 0.000", "F#2": "-0.007 2.384 2.260", "Si#3": "-1.518 0.400 -0.382", "Si#4": "1.519 0.396 -0.381", "Si#5": "-1.741 2.060 1.993", "Si#6": "1.728 2.057 1.996"}, "largest_force_left_eV/Å": 0.007}, "electrons_in_r²SCAN": {"net_spin_μB": 0, "least_gap_within_one_spin_at_the_k_point_eV": 4.95, "energies_of_other_net_spins_above_it_unrelaxed_eV": {"2 μB": 5.41}}, "top_of_the_host's_phonon_bands_in_r²SCAN": "1209 cm⁻¹, from the force constants of a perfect cell of 160 sites. Those lack the long-range field of the longest longitudinal optical waves, which may lie higher, or in a gap. Without that field a gap among the optical bands can also close, and a mode in it then isn't listed.", "local_modes": [{"r²SCAN_wavenumber_cm⁻¹": 1326, "degeneracy": 1, "lies": "10% above the host's phonon bands", "motion": "N#1 moves to and fro between Si#3 and Si#4, lengthening one distance as it shortens the other: an asymmetric stretch.", "shares_of_its_kinetic_energy": {"N#1": 0.76, "Si#3": 0.09, "Si#4": 0.09}, "moves_for_a_longest_of_1": {"N#1": "1.00 0.00 0.00", "Si#3": "-0.23 0.05 -0.06", "Si#4": "-0.23 -0.05 0.06"}, "changes_of_bonds_with_those_moves": {"N#1–Si#3": 1.18, "N#1–Si#4": -1.18}, "isotopes_in_r²SCAN": [{"change": "¹⁵N in place of ¹⁴N at N#1", "wavenumber_cm⁻¹": 1292, "shift_cm⁻¹": -33.5}], "by_method_cm⁻¹": {"r²SCAN": 1326, "HSE06": 1344, "PBEsol": 1289, "RPBE": 1275}, "methods'_range_as_%_of_their_mean": 5.2}, {"r²SCAN_wavenumber_cm⁻¹": 800, "degeneracy": 1, "lies": "in the gap between the host's phonon bands, from 768 to 890 cm⁻¹, but so near them that the longest longitudinal optical waves, which the cell lacks, may reach it", "shares_of_its_kinetic_energy": {"Si#4": 0.27, "Si#3": 0.27, "N#1": 0.14}, "moves_for_a_longest_of_1": {"N#1": "0.00 -0.70 0.71", "Si#3": "-0.92 0.20 -0.25", "Si#4": "0.92 0.21 -0.26", "Si#5": "-0.04 0.03 0.02", "Si#6": "0.05 0.03 0.02"}, "changes_of_bonds_with_those_moves": {"N#1–Si#3": 1.32, "N#1–Si#4": 1.31}, "isotopes_in_r²SCAN": [{"change": "¹⁵N in place of ¹⁴N at N#1", "wavenumber_cm⁻¹": 796, "shift_cm⁻¹": -3.7}], "by_method_cm⁻¹": {"r²SCAN": 800, "HSE06": 804, "PBEsol": 790, "RPBE": 795}, "methods'_range_as_%_of_their_mean": 1.7}], "light_atoms_in_r²SCAN": [{"atom": "N#1", "neighbours_Å": {"Si#3": 1.615, "Si#4": 1.615}, "angle_between_them_°": 140, "principal_axes": [{"axis": "-1.00 0.00 0.00", "force_constant_eV/Å²": 72.9, "own_wavenumber_cm⁻¹": 1190, "quartiles_cm⁻¹": [1330, 1330, 1330]}, {"axis": "0.00 0.73 -0.68", "force_constant_eV/Å²": 11.3, "own_wavenumber_cm⁻¹": 469, "quartiles_cm⁻¹": [260, 350, 550]}, {"axis": "0.00 0.68 0.73", "force_constant_eV/Å²": 4.81, "own_wavenumber_cm⁻¹": 306, "quartiles_cm⁻¹": [210, 250, 320]}]}, {"atom": "F#2", "neighbours_Å": {"Si#5": 1.784, "Si#6": 1.785}, "angle_between_them_°": 153, "principal_axes": [{"axis": "-1.00 0.00 0.00", "force_constant_eV/Å²": 15.4, "own_wavenumber_cm⁻¹": 469, "quartiles_cm⁻¹": [430, 480, 490]}, {"axis": "0.00 0.83 0.55", "force_constant_eV/Å²": 5.29, "own_wavenumber_cm⁻¹": 275, "quartiles_cm⁻¹": [190, 250, 290]}, {"axis": "0.00 -0.55 0.83", "force_constant_eV/Å²": 3.71, "own_wavenumber_cm⁻¹": 230, "quartiles_cm⁻¹": [180, 200, 230]}]}], "bonds_by_method_Å": {"mean from N#1 to Si#3 and Si#4": {"r²SCAN": 1.615, "HSE06": 1.612, "PBEsol": 1.625, "RPBE": 1.629}, "mean from F#2 to Si#5 and Si#6": {"r²SCAN": 1.785, "HSE06": 1.784, "PBEsol": 1.788, "RPBE": 1.803}}, "host_crystal": {"primitive_cell_Å": ["0.0000 0.0000 4.8559", "4.4423 2.7505 0.0000", "-4.4423 2.7505 0.0000"], "supercell_matrices": {"80 sites": [[0, 2, 0], [1, -1, -2], [-2, 1, 0]]}}, "run_times": ["r²SCAN relaxation, force constants and local modes, in VASP, in the small cell (80 atoms): 1,575 s on 16 vCPUs (AMD EPYC).", "HSE06 relaxation and displacements, in VASP, in the small cell (80 atoms): 1,142 s on 32 vCPUs (AMD EPYC).", "PBEsol relaxation and displacements, in VASP, in the small cell (80 atoms): 314 s on 16 vCPUs (AMD EPYC).", "RPBE relaxation and displacements, in VASP, in the small cell (80 atoms): 281 s on 16 vCPUs (AMD EPYC).", "r²SCAN single point at another spin, in VASP, in the small cell (80 atoms): 201 s on 16 vCPUs (AMD EPYC)."]}